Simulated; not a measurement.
{"formula": "Lu3NbO7", "space_group": "P-1", "property": "orbital make-up of the electronic states", "method": {"name": "r²SCAN, with Löwdin's projections of the states", "program": "our DFT code", "known_error": "In our tests on 61 crystals, our DFT code and VASP agreed within 0.05 eV on a centre and 1 point on a share nine times in ten, but another choice of orbitals often changes a share by 10 to 60% of itself, and typically moves a centre by 0.1 eV, or by 0.3 for an early metal's d and 0.7 for a metal's p."}, "notes": ["Our DFT code projects the states on free atoms' orbitals, made orthogonal by Löwdin's method, and our own script averages over energy, so counts and shares are approximate.", "A shell's centre is the mean energy of the middle 80% of its filled states, over all its element's atoms, and its marks are the means around their 10% and 90% points. Its count includes its share of the bonds, so a formally empty shell has one too.", "What a shell has below the lowest energy that is counted, as in the 2s bands of N, O and F, is left out, so its count can be short.", "Energies are from the valence-band top, and states are counted down to −12 eV. A shell may have gaps between its marks, so its centre is a mean and needn't be a level. Weight in a distant band can pull a mark far out, and the centre too.", "The shares of the highest filled and the lowest empty state are means over any states that are degenerate with them. Those within 0.3 eV can differ, since a flatter band nearby can outweigh that state.", "The rest of the states lies in shells that aren't named, such as most elements' outer s, or in no orbital, as between the atoms. Most metals' empty p shells aren't projected on, so their neighbours' counts and shares take in part of that weight.", "The d shell of Lu is wide enough to take in part of the neighbours' states, so its weight in the filled states can be too high.", "r²SCAN puts Lu's filled 4f levels too high, so their centre is too shallow, and their share of the highest filled states can be too high.", "These states are calculated without spin–orbit coupling, which would split Lu 4f.", "The remaining notes are on the crystal's structure and ground state.", "In a wide-gap oxide of Ti, V, Nb, Ta, Mo or W, the gap in r²SCAN is typically 0 to 15% below the measured edge of absorption, by our tests."], "structure": {"cell": {"a": 6.228, "b": 6.35, "c": 7.438, "alpha": 73.33, "beta": 89.55, "gamma": 82.2}, "sites": [["Lu", "2i", 0.2651, 0.4609, 0.3851], ["Lu", "2i", 0.2675, 0.4527, 0.8953], ["Lu", "2i", 0.4539, 0.993, 0.749], ["Nb", "1a", 0, 0, 0], ["Nb", "1b", 0, 0, 0.5], ["O", "2i", 0.0729, 0.6614, 0.1104], ["O", "2i", 0.0789, 0.6765, 0.5447], ["O", "2i", 0.0963, 0.9482, 0.7641], ["O", "2i", 0.2937, 0.0687, 0.0204], ["O", "2i", 0.2948, 0.0742, 0.4467], ["O", "2i", 0.4441, 0.3463, 0.6661], ["O", "2i", 0.4632, 0.36, 0.1592]], "relaxed_in": "r²SCAN", "starting_structure": "a guess, made by putting other elements into another crystal's structure, and relaxing or resizing it with learned potentials"}, "values": {"filled_shells": {"Lu 5d": {"electrons_per_atom": 1.2, "centre_eV": -2.87, "lower_mark_eV": -4.5, "upper_mark_eV": -1.1}, "Lu 4f": {"electrons_per_atom": 14.0, "centre_eV": -1.92, "lower_mark_eV": -2.5, "upper_mark_eV": -1.3}, "Nb 4d": {"electrons_per_atom": 2.5, "centre_eV": -4.25, "lower_mark_eV": -5.5, "upper_mark_eV": -2.1}, "O 2p": {"electrons_per_atom": 4.9, "centre_eV": -2.42, "lower_mark_eV": -4.5, "upper_mark_eV": -0.7}}, "shares_within_0.3_eV_of_the_valence_band_top_percent": {"O 2p": 75, "Lu 4f": 20, "Lu 5d": 3, "Nb 4d": 1, "the rest": 2}, "shares_within_0.3_eV_of_the_conduction_band_bottom_percent": {"Nb 4d": 75, "O 2p": 17, "Lu 5d": 4, "the rest": 4}, "shares_of_the_highest_filled_state_percent": {"O 2p": 77, "Lu 4f": 19, "Lu 5d": 1, "the rest": 3}, "shares_of_the_lowest_empty_state_percent": {"Nb 4d": 77, "O 2p": 16, "Lu 5d": 4, "the rest": 3}}, "ground_state": {"method": "r²SCAN", "program": "our DFT code", "energy_above_hull_meV_per_atom": 27, "magnetic_order": "none"}, "run_times": {"this_property": ["Our DFT code, r²SCAN single point with density of states (22 atoms, 4×4×4 k-mesh, 648-point k-mesh for the density of states): 92 s on 16 vCPUs (AMD EPYC)."]}}